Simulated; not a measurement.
{"material": "Pm-3m LaPd₃(110) on R-3 MnTiO₃(10-14)", "family": "metals on semiconductors and insulators", "design": {"substrate": "MnTiO3", "film": "LaPd3", "fit": 1}, "method": "One abrupt interface between two stoichiometric slabs in vacuum, at 0 K, with the film strained to the substrate. Indices are on the axes of each space group's standard setting. Each crystal was relaxed beforehand in r²SCAN+rVV10 in VASP. The learned potential PET-MAD ranked its faces and endings, and with D3 chose the arrangement, and but for magnetic metals and some other magnets set the film's thinning and inner displacements and each slab's far face, which DFT holds as they are. r²SCAN+rVV10 in our DFT code (PAW, 480 eV, dipole correction) relaxed up to 6 Å on each side of the interface, and the same atoms of each slab alone, for up to three pairs of endings. The values are those of the pair with the highest work of separation less the cost of its two cuts, which is the potential's less what the bare slabs gain in DFT. Band edges are those of the unstrained bulk crystals in HSE06, plus any spin–orbit shift from r²SCAN in VASP, lined up by the atoms' potentials in each slab's middle, and followed to the interface along any field there.", "check_against_measurements": {"summary": "The barriers were compared with published measurements on 249 pairs, whatever face was measured and with a pair's two barriers related by its measured gap, and were 0.45 eV off for electrons and 0.53 for holes (root mean square), with the largest misses on wide gaps. Their differences between two substrates under one metal beat predicting none, though for electrons only narrowly without the gaps of over 5 eV, but those between two metals on one substrate didn't: they were 0.44 eV off against 0.38, though 70% of those measured at 0.2 eV or more had the right sign. The works were compared with those of 62 pairs, mostly from liquid drops on ceramics or glass and then raised by 28% (the median by which the solid metals' calculated surface energies exceed their liquids' measured surface tensions), and were 0.76 J/m² too high on average, most of all on nitrides, SiC and diamond, and their differences were worse than predicting none (1.04 against 0.54 J/m²). The dipole is unchecked. Where two metals' barriers were calculated to differ by 0.65 eV or more, the measured difference was typically a third of that, so a ranking of metals is the calculation's, and may not hold in real contacts. The 25 electron barriers that were calculated at 0.6 eV or less, with 1.5 eV or more for holes, were 0.5 eV too low on average. About a fifth of the library was added after this comparison: most of its magnets, ordered alloys and semimetals, every crystal of over 24 atoms, and those with Pr, Nd or a noble gas. Eleven electron barriers with those metals, seven of them Cr's, were then 0.77 eV off, or 0.43 without Cr on BN, which was 2.2 eV too low. Three more were stopped unfinished.", "properties": {"electron barrier": {"bar": "missed, with an error in a change of substrate of 0.63 eV, against a bar of 0.40 and 1.31 for predicting no change", "least_change_taken_as_resolved": "0.65 eV"}, "hole barrier": {"bar": "missed, with an error in a change of substrate of 0.80 eV, against a bar of 0.40 and 1.71 for predicting no change", "least_change_taken_as_resolved": "0.8 eV"}}, "failed": {"a barrier's change between two metals on one substrate": "an error of 0.44 eV, against a bar of 0.40 and 0.38 for predicting no change", "work of separation": "an error in a change of 1.04 J/m², against a bar of 0.45 and 0.54 for predicting no change"}}, "known_limit": "Against measurements of liquid metals on crystals with a gap, this method's works of separation did worse than predicting no change. They are those of ideal, clean faces, and can be many times the measured ones, above all on diamond, SiC and nitrides. Our DFT code often warns that a k-mesh, which is shifted off Γ, lacks the crystal's symmetry. For 107 bulk crystals with that warning, the HSE06 gaps were within 0.1 eV of VASP's. Its effect on the slabs is untested.", "warnings": ["HSE06 can miss a magnet's gap by over 1 eV. It makes those of iron(III)'s and chromium(III)'s oxides too wide, and those of manganese(II)'s compounds too narrow.", "Nothing tests how far the two crystals would react in time, or whether this interface could be grown. Other faces, endings or oxygen contents can give very different values."], "caution": "Some of these results are doubtful; see the notes after them.", "substrate": {"formula": "MnTiO3", "space_group": "R-3", "lattice_lengths_A": [5.113, 5.113, 14.144], "face": "(10-14)", "cells_in_the_ending": 1, "outer_planes_before_relaxing": "O, O₂ at 0.7 Å, MnTi at 1.0 Å, MnTi at 1.5 Å (the cut goes through a plane of O₂, and leaves it partly filled, with O)", "on_the_relaxed_bare_face": "each element's outermost atom lies at a depth of 0.0 Å for O, 0.9 Å for Ti and 1.0 Å for Mn", "space_group_note": "The group is that without the spins. The cell was relaxed in a magnetic order of lower symmetry.", "hse06_gap_eV": 3.36, "r2scan_rvv10_gap_without_spin_orbit_coupling_eV": 1.86, "spin_orbit_coupling_included": false, "bare_ionisation_energy_eV": 6.51, "bare_electron_affinity_eV": 3.15}, "film": {"formula": "LaPd3", "space_group": "Pm-3m", "lattice_lengths_A": [4.184, 4.184, 4.184], "face": "(110)", "cells_in_the_ending": 1, "outer_planes_before_relaxing": "Pd, LaPd at 1.5 Å, Pd₂ at 3.0 Å (the cut goes through a plane of Pd₂, and leaves it partly filled, with Pd)", "on_the_relaxed_bare_face": "each element's outermost atom lies at a depth of 0.0 Å for Pd and 1.1 Å for La", "note": "The lattice lengths are the unstrained crystal's, and the bare levels the strained film's.", "bare_work_function_eV": 3.56}, "fit": "3 cells of LaPd₃(110) on 2 of MnTiO₃(10-14), with [1-11] along [20-2-1], in 77.3 Å² and 188 atoms; the film is strained by +4.3% and −0.2% in the plane and −1.4% along its normal", "values": {"electron_barrier_eV": 0.88, "hole_barrier_eV": 2.48, "work_of_separation_J_per_m2": 1.49, "shortest_distance_across_A": 2.18, "interface_dipole_eV": -0.47}, "standard_errors": {}, "definitions": {"electron_barrier_eV": "The substrate's conduction edge less the Fermi level.", "hole_barrier_eV": "The Fermi level less the substrate's valence edge.", "work_of_separation_J_per_m2": "The energy to part the interface into two relaxed slabs, with the film still strained.", "shortest_distance_across_A": "The shortest distance between an atom of the substrate and one of the film.", "interface_dipole_eV": "How far joining raises the film's levels against the substrate's, from where a common vacuum level puts them."}, "search": ["the learned potential PET-MAD, with D3's dispersion, relaxed 64 placings of 3 pairs of endings, and has a work of separation of 1.53 J/m² for this one", "MnTiO₃ ends, before relaxing and in one cell of its face, in O, O₂ at 0.7 Å, MnTi at 1.0 Å, MnTi at 1.5 Å (the cut goes through a plane of O₂, and leaves it partly filled, with O)", "LaPd₃ ends, before relaxing and in one cell of its face, in Pd, LaPd at 1.5 Å, Pd₂ at 3.0 Å (the cut goes through a plane of Pd₂, and leaves it partly filled, with Pd)", "the potential has no spin, and was given Mg in place of Mn"], "other_endings": ["in the same DFT with LaPd₃ ending in Pd₂, LaPd at 1.5 Å, Pd₂ at 3.0 Å, which ranks 0.16 J/m² behind: electron barrier 0.95 eV, hole barrier 2.40 eV, dipole +0.07 eV and work of separation 1.34 J/m², with a bare work function of 4.18 eV for LaPd₃ and Pd–O nearest across (its joined cell's furthest atom, of Pd, moved 0.46 Å)", "in the same DFT with LaPd₃ ending in LaPd, Pd₂ at 1.5 Å, LaPd at 3.0 Å, which ranks 0.41 J/m² behind: electron barrier 0.59 eV, hole barrier 2.76 eV, dipole −0.96 eV and work of separation 1.09 J/m², with a bare work function of 2.79 eV for LaPd₃ and Pd–O nearest across (its joined cell's furthest atom, of O, moved 0.56 Å)"], "bonding": "shortest distance across 2.18 Å (Pd–O, the film's atom first); contacts within 1.17 times their covalent radii and 0.7 Å of both atoms' shortest: Pd–O 2.6 per nm² at 2.18 Å, La–O 7.8 per nm² at 2.52–3.12 Å, Pd–Mn 3.9 per nm² at 2.61–2.73 Å, Pd–Ti 2.6 per nm² at 2.96–3.04 Å, La–Mn 1.3 per nm² at 3.34 Å", "magnetism": ["bulk MnTiO₃ is antiferromagnetic, with 4.4 µB on Mn, which came lowest from 8 collinear starts in VASP's r²SCAN before it was relaxed, though another nearly ties with it; longer and non-collinear orders weren't tried, and the real crystal's may differ", "in our DFT code's spheres, which differ from VASP's, its magnetic atoms nearest the interface have 3.9 to 4.0 µB on Mn, against 4.0 µB on Mn at the bare face; inside the slab they have 4.0 µB on Mn", "MnTiO₃'s cells are counted as magnetic ones, and its slab's moments needn't cancel", "with spins started as in the bulk, the joined cell has 0.0 µB, and its parts 0.0"], "moments_of_the_structures_atoms_bohr_magnetons": [0.01, -0.01, 0.01, -0.01, 3.87, -3.9, -0.0, -0.0, 0.02, -0.0, 0.02, 0.0, -0.02, 0.02, 3.94, -3.93, -0.02, -0.0, -0.0, -0.01, 0.0, -0.0, 0.0, 0.02, 4.02, -3.98, -0.02, -0.0, 0.0, -0.0, 0.0, -0.0, 0.0, 0.01, 4.03, -4.04, -0.01, -0.0, 0.0, -0.0, 0.0, -0.0, 0.0, 0.02, 4.04, -4.03, -0.01, -0.0, 0.0, -0.0, 0.0, -0.0, 0.01, 0.01, 3.98, -4.01, -0.01, -0.0, 0.0, -0.01, -0.0, -0.02, 0.01, 0.01, 3.95, -3.95, 0.0, -0.01, 0.01, -0.01, 0.01, -0.01, 0.01, -0.01, 3.87, -3.9, -0.0, -0.0, 0.02, -0.0, 0.02, 0.0, -0.02, 0.02, 3.94, -3.93, -0.02, -0.0, -0.0, -0.01, 0.0, -0.0, 0.0, 0.02, 4.02, -3.98, -0.02, -0.0, 0.0, -0.0, 0.0, -0.0, 0.0, 0.01, 4.03, -4.04, -0.01, -0.0, 0.0, -0.0, 0.0, -0.0, 0.0, 0.01, 4.03, -4.03, -0.01, -0.0, 0.0, -0.0, 0.0, -0.0, 0.0, 0.01, 4.0, -4.0, -0.0, 0.0, 0.0, -0.01, 0.0, -0.01, -0.0, 0.01, 3.87, -3.91, 0.01, -0.01, 0.0, -0.0, -0.0, 0.0, 0.0, -0.0, -0.0, -0.0, 0.0, 0.0, -0.0, -0.0, 0.0, 0.0, -0.0, 0.0, 0.01, 0.02, -0.0, -0.0, -0.0, 0.0, -0.0, -0.0, -0.0, 0.0, -0.0, 0.0, -0.0, -0.01, 0.0, -0.0, 0.01, -0.01, -0.0, 0.0, 0.0, -0.0, -0.0, -0.0, -0.0, -0.0, 0.0, 0.0, 0.0, -0.0, -0.0, 0.0, -0.01, -0.01], "structure": {"cell_A": [[0.0, 7.555, 0.0], [-10.226, 0.0, 0.0], [0.0, 0.0, 44.8]], "symbols": "O O O Ti Mn Mn Ti O O O O O O Ti Mn Mn Ti O O O O O O Ti Mn Mn Ti O O O O O O Ti Mn Mn Ti O O O O O O Ti Mn Mn Ti O O O O O O Ti Mn Mn Ti O O O O O O Ti Mn Mn Ti O O O O O O Ti Mn Mn Ti O O O O O O Ti Mn Mn Ti O O O O O O Ti Mn Mn Ti O O O O O O Ti Mn Mn Ti O O O O O O Ti Mn Mn Ti O O O O O O Ti Mn Mn Ti O O O O O O Ti Mn Mn Ti O O O Pd La Pd Pd Pd La Pd Pd Pd La Pd Pd Pd La Pd Pd Pd La Pd Pd Pd La Pd Pd Pd La Pd Pd Pd La Pd Pd Pd La Pd Pd Pd La Pd Pd Pd La Pd Pd Pd La Pd Pd", "substrate_atoms": 140, "positions_from_the_learned_potential_A": [[-3.58, 0.28, 7.21], [-4.46, 5.16, 7.9], [-0.82, 1.34, 7.86], [-10.04, 6.93, 8.18], [-10.12, 3.09, 8.33], [-2.64, 4.79, 8.75], [-2.46, 0.87, 8.49], [-1.66, 6.57, 8.79], [-3.15, 2.7, 8.86], [-4.08, 7.47, 9.69], [-1.01, 3.84, 9.81], [-1.84, 1.13, 10.56], [-3.41, 4.78, 10.62], [-2.54, 2.81, 10.85], [-2.53, 6.68, 10.87], [-10.21, 0.62, 11.29], [-10.22, 4.41, 11.3], [-4.24, 2.48, 11.57], [-0.7, 6.12, 11.59], [-1.54, 3.41, 12.33], [-3.56, 7.3, 12.51], [-4.43, 4.62, 13.2], [-0.88, 0.66, 13.25], [-0.0, 6.35, 13.52], [-0.0, 2.52, 13.58], [-2.56, 4.11, 13.95], [-2.56, 0.29, 14.01], [-1.68, 5.97, 14.28], [-3.24, 2.02, 14.33], [-4.11, 6.89, 15.02], [-1.0, 3.2, 15.27], [-1.88, 0.52, 15.97], [-3.43, 4.12, 16.01], [-2.56, 2.25, 16.28], [-2.56, 5.98, 16.34], [-0.0, 0.02, 16.71], [-0.0, 3.75, 16.77], [-4.24, 1.88, 17.05], [-0.68, 5.48, 17.09], [-1.56, 2.8, 17.78], [-3.56, 6.66, 18.04], [-4.43, 3.98, 18.73], [-0.88, 0.03, 18.77], [-0.0, 5.71, 19.05], [-0.0, 1.89, 19.1], [-2.56, 3.48, 19.48], [-2.56, 7.21, 19.54], [-1.68, 5.34, 19.81], [-3.24, 1.38, 19.85], [-4.1, 6.26, 20.54], [-1.01, 2.59, 20.73], [-1.86, 7.46, 21.49], [-3.43, 3.51, 21.49], [-2.58, 1.6, 21.76], [-2.54, 5.36, 21.71], [-10.22, 6.91, 22.18], [-0.02, 3.18, 22.19], [-4.28, 1.24, 22.46], [-0.7, 4.88, 22.54], [-1.55, 2.23, 23.25], [-3.57, 6.02, 23.31], [-4.44, 3.32, 24.26], [-0.85, 6.98, 24.12], [-10.22, 5.13, 24.51], [-0.05, 1.29, 24.38], [-2.56, 2.94, 24.83], [-2.62, 6.64, 24.72], [-1.66, 4.79, 25.29], [-3.21, 0.79, 24.98], [-3.99, 5.61, 25.85], [-8.7, 0.28, 7.21], [-9.57, 5.16, 7.9], [-5.93, 1.34, 7.86], [-4.93, 6.93, 8.18], [-5.01, 3.09, 8.33], [-7.76, 4.79, 8.75], [-7.57, 0.87, 8.49], [-6.78, 6.57, 8.79], [-8.26, 2.7, 8.86], [-9.19, 7.47, 9.69], [-6.12, 3.84, 9.81], [-6.95, 1.13, 10.56], [-8.52, 4.78, 10.62], [-7.65, 2.81, 10.85], [-7.65, 6.68, 10.87], [-5.1, 0.62, 11.29], [-5.1, 4.41, 11.3], [-9.35, 2.48, 11.57], [-5.81, 6.12, 11.59], [-6.65, 3.41, 12.33], [-8.67, 7.3, 12.51], [-9.55, 4.62, 13.2], [-5.99, 0.66, 13.25], [-5.11, 6.35, 13.52], [-5.11, 2.52, 13.58], [-7.67, 4.11, 13.95], [-7.67, 0.29, 14.01], [-6.79, 5.97, 14.28], [-8.35, 2.02, 14.33], [-9.23, 6.89, 15.02], [-6.11, 3.2, 15.27], [-6.99, 0.52, 15.97], [-8.55, 4.12, 16.01], [-7.67, 2.25, 16.28], [-7.67, 5.98, 16.34], [-5.11, 0.02, 16.71], [-5.11, 3.75, 16.77], [-9.35, 1.88, 17.05], [-5.79, 5.48, 17.09], [-6.67, 2.8, 17.78], [-8.67, 6.66, 18.04], [-9.55, 3.98, 18.73], [-5.99, 0.03, 18.77], [-5.11, 5.71, 19.05], [-5.11, 1.89, 19.1], [-7.67, 3.48, 19.48], [-7.67, 7.21, 19.54], [-6.79, 5.34, 19.81], [-8.35, 1.38, 19.85], [-9.21, 6.26, 20.56], [-6.12, 2.58, 20.73], [-6.98, 7.44, 21.49], [-8.54, 3.52, 21.5], [-7.69, 1.6, 21.76], [-7.66, 5.37, 21.75], [-5.12, 6.91, 22.15], [-5.13, 3.14, 22.18], [-9.38, 1.24, 22.51], [-5.81, 4.84, 22.53], [-6.67, 2.18, 23.26], [-8.63, 6.01, 23.42], [-9.59, 3.35, 24.23], [-5.96, 6.96, 24.17], [-5.12, 5.1, 24.46], [-5.09, 1.27, 24.4], [-7.75, 2.88, 24.8], [-7.69, 6.64, 24.89], [-6.74, 4.64, 25.24], [-8.46, 0.8, 25.23], [-9.24, 5.87, 25.91], [-4.73, 4.89, 37.59], [-7.52, 5.33, 36.71], [-5.77, 2.74, 36.41], [-6.64, 0.33, 35.16], [-5.02, 5.52, 35.01], [-5.82, 2.92, 33.64], [-7.55, 5.45, 33.7], [-4.98, 5.43, 32.21], [-6.68, 0.39, 32.21], [-7.53, 5.45, 30.6], [-5.77, 3.0, 30.68], [-6.74, 0.64, 29.46], [-4.75, 5.34, 29.42], [-5.79, 3.5, 27.56], [-6.64, 6.23, 27.68], [-6.66, 1.16, 26.7], [-1.32, 7.41, 37.59], [-4.11, 0.3, 36.71], [-2.36, 5.26, 36.41], [-3.24, 2.84, 35.16], [-1.61, 0.48, 35.01], [-2.41, 5.43, 33.64], [-4.14, 0.42, 33.7], [-1.57, 0.39, 32.21], [-3.27, 2.91, 32.21], [-4.15, 0.43, 30.77], [-2.39, 5.41, 30.78], [-3.25, 2.87, 29.09], [-1.6, 0.3, 29.34], [-2.32, 5.32, 27.7], [-4.38, 0.39, 28.0], [-2.08, 1.07, 26.81], [-8.14, 2.37, 37.59], [-0.7, 2.82, 36.71], [-9.18, 0.23, 36.41], [-10.05, 5.36, 35.16], [-8.43, 3.0, 35.01], [-9.23, 0.4, 33.64], [-0.73, 2.94, 33.7], [-8.38, 2.91, 32.21], [-10.09, 5.43, 32.21], [-0.72, 2.88, 30.78], [-9.27, 0.37, 30.72], [-10.21, 5.52, 29.42], [-8.34, 2.77, 29.39], [-9.38, 0.28, 27.63], [-0.59, 2.91, 27.97], [-8.68, 4.47, 27.48]], "relaxed_positions_A": [[-3.58, 0.28, 7.21], [-4.46, 5.16, 7.9], [-0.82, 1.34, 7.86], [-10.04, 6.93, 8.18], [-10.12, 3.09, 8.33], [-2.64, 4.79, 8.75], [-2.46, 0.87, 8.49], [-1.66, 6.57, 8.79], [-3.15, 2.7, 8.86], [-4.08, 7.47, 9.69], [-1.01, 3.84, 9.81], [-1.84, 1.13, 10.56], [-3.41, 4.78, 10.62], [-2.54, 2.81, 10.85], [-2.53, 6.68, 10.87], [-10.21, 0.62, 11.29], [-10.22, 4.41, 11.3], [-4.24, 2.48, 11.57], [-0.7, 6.12, 11.59], [-1.54, 3.41, 12.33], [-3.56, 7.3, 12.51], [-4.43, 4.62, 13.2], [-0.88, 0.66, 13.25], [0.0, 6.35, 13.52], [0.0, 2.52, 13.58], [-2.56, 4.11, 13.95], [-2.56, 0.29, 14.01], [-1.68, 5.97, 14.28], [-3.24, 2.02, 14.33], [-4.11, 6.89, 15.02], [-1.0, 3.2, 15.27], [-1.88, 0.52, 15.97], [-3.43, 4.12, 16.01], [-2.56, 2.25, 16.28], [-2.56, 5.98, 16.34], [0.0, 0.02, 16.71], [0.0, 3.75, 16.77], [-4.24, 1.88, 17.05], [-0.68, 5.48, 17.09], [-1.56, 2.8, 17.78], [-3.56, 6.66, 18.04], [-4.43, 3.98, 18.73], [-0.88, 0.03, 18.77], [0.0, 5.71, 19.05], [0.0, 1.89, 19.1], [-2.56, 3.48, 19.48], [-2.56, 7.21, 19.54], [-1.68, 5.34, 19.81], [-3.24, 1.38, 19.85], [-4.11, 6.26, 20.52], [-1.01, 2.58, 20.79], [-1.87, 7.47, 21.47], [-3.45, 3.48, 21.52], [-2.57, 1.62, 21.79], [-2.53, 5.31, 21.79], [-10.22, 6.95, 22.21], [-0.01, 3.13, 22.28], [-4.27, 1.25, 22.5], [-0.68, 4.85, 22.59], [-1.57, 2.21, 23.29], [-3.6, 6.02, 23.39], [-4.45, 3.32, 24.29], [-0.89, 6.95, 24.17], [-10.21, 5.13, 24.58], [-0.14, 1.28, 24.6], [-2.54, 2.91, 24.98], [-2.63, 6.62, 24.83], [-1.65, 4.78, 25.37], [-3.24, 0.77, 25.03], [-4.02, 5.58, 25.92], [-8.7, 0.28, 7.21], [-9.57, 5.16, 7.9], [-5.93, 1.34, 7.86], [-4.93, 6.93, 8.18], [-5.01, 3.09, 8.33], [-7.76, 4.79, 8.75], [-7.57, 0.87, 8.49], [-6.78, 6.57, 8.79], [-8.26, 2.7, 8.86], [-9.19, 7.47, 9.69], [-6.12, 3.84, 9.81], [-6.95, 1.13, 10.56], [-8.52, 4.78, 10.62], [-7.65, 2.81, 10.85], [-7.65, 6.68, 10.87], [-5.1, 0.62, 11.29], [-5.1, 4.41, 11.3], [-9.35, 2.48, 11.57], [-5.81, 6.12, 11.59], [-6.65, 3.41, 12.33], [-8.67, 7.3, 12.51], [-9.55, 4.62, 13.2], [-5.99, 0.66, 13.25], [-5.11, 6.35, 13.52], [-5.11, 2.52, 13.58], [-7.67, 4.11, 13.95], [-7.67, 0.29, 14.01], [-6.79, 5.97, 14.28], [-8.35, 2.02, 14.33], [-9.23, 6.89, 15.02], [-6.11, 3.2, 15.27], [-6.99, 0.52, 15.97], [-8.55, 4.12, 16.01], [-7.67, 2.25, 16.28], [-7.67, 5.98, 16.34], [-5.11, 0.02, 16.71], [-5.11, 3.75, 16.77], [-9.35, 1.88, 17.05], [-5.79, 5.48, 17.09], [-6.67, 2.8, 17.78], [-8.67, 6.66, 18.04], [-9.55, 3.98, 18.73], [-5.99, 0.03, 18.77], [-5.11, 5.71, 19.05], [-5.11, 1.89, 19.1], [-7.67, 3.48, 19.48], [-7.67, 7.21, 19.54], [-6.79, 5.34, 19.81], [-8.35, 1.38, 19.85], [-9.23, 6.25, 20.54], [-6.13, 2.57, 20.79], [-7.01, 7.45, 21.48], [-8.55, 3.49, 21.52], [-7.7, 1.62, 21.8], [-7.66, 5.33, 21.84], [-5.14, 6.95, 22.17], [-5.13, 3.1, 22.28], [-9.38, 1.25, 22.54], [-5.8, 4.82, 22.57], [-6.7, 2.17, 23.31], [-8.64, 6.01, 23.52], [-9.58, 3.36, 24.26], [-6.0, 6.95, 24.24], [-5.12, 5.11, 24.5], [-5.15, 1.25, 24.57], [-7.76, 2.8, 25.02], [-7.7, 6.61, 25.01], [-6.75, 4.65, 25.3], [-8.51, 0.76, 25.31], [-9.27, 5.87, 25.99], [-4.71, 4.9, 37.65], [-7.5, 5.35, 36.77], [-5.76, 2.76, 36.47], [-6.63, 0.34, 35.23], [-5.01, 5.53, 35.07], [-5.8, 2.93, 33.7], [-7.53, 5.47, 33.76], [-4.96, 5.45, 32.27], [-6.66, 0.41, 32.27], [-7.53, 5.44, 30.69], [-5.76, 3.01, 30.73], [-6.73, 0.66, 29.52], [-4.74, 5.33, 29.49], [-5.77, 3.61, 27.58], [-6.65, 6.27, 27.76], [-6.49, 1.19, 26.81], [-1.3, 7.42, 37.65], [-4.09, 0.31, 36.77], [-2.35, 5.28, 36.47], [-3.22, 2.86, 35.23], [-1.6, 0.5, 35.07], [-2.39, 5.45, 33.7], [-4.13, 0.43, 33.76], [-1.55, 0.41, 32.27], [-3.25, 2.93, 32.27], [-4.13, 0.44, 30.83], [-2.37, 5.44, 30.83], [-3.25, 2.86, 29.16], [-1.57, 0.29, 29.36], [-2.33, 5.28, 27.77], [-4.3, 0.28, 28.08], [-2.06, 1.1, 26.84], [-8.12, 2.39, 37.65], [-0.69, 2.83, 36.77], [-9.16, 0.24, 36.47], [-10.04, 5.38, 35.23], [-8.42, 3.01, 35.07], [-9.21, 0.41, 33.7], [-0.72, 2.95, 33.76], [-8.37, 2.93, 32.27], [-10.07, 5.45, 32.27], [-0.71, 2.89, 30.83], [-9.25, 0.36, 30.77], [-10.19, 5.51, 29.46], [-8.32, 2.78, 29.45], [-9.32, 0.29, 27.7], [-0.58, 2.91, 28.02], [-8.66, 4.42, 27.5]], "largest_force_eV_per_A": 0.06}, "notes_on_the_results": {"warnings": ["MnTiO₃'s bare levels, and so the dipole, are those of its partly filled plane, and may be far from a real surface's. So may the line-up, where the crystals hardly bond.", "The joined cell has rearranged, moving an atom of Pd in LaPd₃ by 2.2 Å, and another search could end elsewhere.", "Alone, the slab of LaPd₃ has rearranged, moving an atom of Pd by 2.3 Å, much as in the joined cell. Its bare levels are that slab's, and the work is measured against it."]}, "run_times": ["structure search with the learned potential PET-MAD and D3 (188 atoms): 651 s on 16 vCPUs (AMD EPYC).", "r²SCAN+rVV10 potentials and edges of a bulk crystal in our DFT code (10 atoms): 14 s on 16 vCPUs (AMD EPYC).", "HSE06 band edges of a bulk crystal in our DFT code (10 atoms): 20 s on 16 vCPUs (AMD EPYC).", "r²SCAN+rVV10 relaxation of a slab in our DFT code, 7 runs (48 to 188 atoms): 31 to 2,517 s each on 16 vCPUs (AMD EPYC, Intel Xeon).", "r²SCAN+rVV10 single point of a slab in our DFT code, 4 runs (140 to 188 atoms): 154 to 761 s each on 60 vCPUs (Intel Xeon).", "r²SCAN+rVV10 single point of a slab in our DFT code, 3 runs (48 atoms): 27 to 70 s each on 16 vCPUs (AMD EPYC)."]}